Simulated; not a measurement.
{"formula": "RbAg2TaS4", "space_group": "Ama2", "property": "effective masses", "method": {"name": "r²SCAN+rVV10 without spin–orbit coupling or phonons, as the bare bands' conductivity masses, averaged over each edge's carriers at 300 K", "program": "The DFT code and BoltzTraP2 26.3.1", "known_error": "In our tests against HSE06 with spin–orbit coupling, r²SCAN's mean masses were 8% off for the electrons of 12 semiconductors and 13% off for the holes of nine, which were mostly too light."}, "notes": ["A carrier's mass is the harmonic mean over directions.", "The distance to the next band is the least at one k-point, among the states within 0.1 eV of the edge.", "Spin–orbit coupling on its heavy atoms can change the masses markedly.", "Coordinates of k are in the reciprocal axes of the conventional cell.", "The remaining notes are on the crystal's structure and ground state.", "r²SCAN+rVV10 puts Cu's and Ag's filled d levels too high, so such a compound's gap is typically 0.6 to 1.1 eV too narrow, and can close."], "caution": "Some of these results are doubtful; see the notes after them.", "structure": {"cell": {"a": 7.678, "b": 19.075, "c": 5.926}, "sites": [["Rb", "4b", 0.25, 0.1765, 0], ["Ag", "4a", 0, 0, 0.3195], ["Ag", "4b", 0.25, 0.3829, 0.2496], ["Ta", "4b", 0.25, 0.3822, 0.7485], ["S", "4b", 0.25, 0.2841, 0.5316], ["S", "4b", 0.25, 0.4834, 0.5287], ["S", "8c", 0.0016, 0.3778, 0.9695]], "relaxed_in": "r²SCAN+rVV10", "starting_structure": "a guess, made by putting other elements into another crystal's structure, and relaxing or resizing it with learned potentials"}, "values": {"electron_mass_mₑ": 1.7, "electron_masses_by_direction_mₑ": {"along a": 1.1, "along c": 1.6, "along b": 4.2}, "electron_density_of_states_mass_mₑ": 3.0, "effective_density_of_conduction_states_at_300_K_per_cm3": 1.3e+20, "conduction_bottom_at": "near k = (0, 0, 0.44)", "distance_to_the_next_conduction_band_eV": 0.0, "hole_mass_mₑ": 1.9, "hole_masses_by_direction_mₑ": {"along c": 0.76, "along b": 5.0, "along a": 9.9}, "hole_density_of_states_mass_mₑ": 5.3, "effective_density_of_valence_states_at_300_K_per_cm3": 3.1e+20, "valence_top_at": "near k = (0.26, 0.5, 0.5)", "distance_to_the_next_valence_band_eV": 0.0}, "ground_state": {"method": "r²SCAN+rVV10", "program": "dft", "energy_above_hull_meV_per_atom": 13, "magnetic_order": "none"}, "notes_on_the_results": {"notes": ["HSE06 puts the conduction bottom at zone-boundary point k = (0, 1, 0), so the electrons' masses may differ from these."]}, "run_times": {"this_property": ["r²SCAN+rVV10 single point with band energies, 6 runs (16 atoms, 24 k-points): from 7 s (bands at 34 k-points) to 83 s (bands at 320 k-points) on 16 vCPUs, summing to 4.0 min.", "r²SCAN+rVV10 single point with band energies (16 atoms, 24 k-points, bands at 2 k-points): 29 s on 4 vCPUs (Intel Xeon).", "BoltzTraP2, band interpolation and Boltzmann transport (16 atoms, 8 bands, 485 irreducible k-points): 21 s on 4 vCPUs (AMD EPYC).", "Together these used 67 vCPU-minutes."]}}